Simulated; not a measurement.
{"material": "P6₃/mmc WB₂(0001) on R-3 CaSnF₆(01-12)", "family": "metals on semiconductors and insulators", "design": {"substrate": "CaSnF6", "film": "WB2", "fit": 1}, "method": "One abrupt interface between two stoichiometric slabs in vacuum, at 0 K, with the film strained to the substrate. Indices are on the axes of each space group's standard setting. Each crystal was relaxed beforehand in r²SCAN+rVV10 in VASP. The learned potential PET-MAD ranked its faces and endings, and with D3 chose the arrangement, and but for magnetic metals and some other magnets set the film's thinning and inner displacements and each slab's far face, which DFT holds as they are. r²SCAN+rVV10 in our DFT code (PAW, 480 eV, dipole correction) relaxed up to 6 Å on each side of the interface, and the same atoms of each slab alone, for up to three pairs of endings. The values are those of the pair with the highest work of separation less the cost of its two cuts, which is the potential's less what the bare slabs gain in DFT. Band edges are those of the unstrained bulk crystals in HSE06, plus any spin–orbit shift from r²SCAN in VASP, lined up by the atoms' potentials in each slab's middle, and followed to the interface along any field there.", "check_against_measurements": {"summary": "The barriers were compared with published measurements on 249 pairs, whatever face was measured and with a pair's two barriers related by its measured gap, and were 0.45 eV off for electrons and 0.53 for holes (root mean square), with the largest misses on wide gaps. Their differences between two substrates under one metal beat predicting none, though for electrons only narrowly without the gaps of over 5 eV, but those between two metals on one substrate didn't: they were 0.44 eV off against 0.38, though 70% of those measured at 0.2 eV or more had the right sign. The works were compared with those of 62 pairs, mostly from liquid drops on ceramics or glass and then raised by 28% (the median by which the solid metals' calculated surface energies exceed their liquids' measured surface tensions), and were 0.76 J/m² too high on average, most of all on nitrides, SiC and diamond, and their differences were worse than predicting none (1.04 against 0.54 J/m²). The dipole is unchecked. Where two metals' barriers were calculated to differ by 0.65 eV or more, the measured difference was typically a third of that, so a ranking of metals is the calculation's, and may not hold in real contacts. The 25 electron barriers that were calculated at 0.6 eV or less, with 1.5 eV or more for holes, were 0.5 eV too low on average. About a fifth of the library was added after this comparison: most of its magnets, ordered alloys and semimetals, every crystal of over 24 atoms, and those with Pr, Nd or a noble gas. Eleven electron barriers with those metals, seven of them Cr's, were then 0.77 eV off, or 0.43 without Cr on BN, which was 2.2 eV too low. Three more were stopped unfinished.", "properties": {"electron barrier": {"bar": "missed, with an error in a change of substrate of 0.63 eV, against a bar of 0.40 and 1.31 for predicting no change", "least_change_taken_as_resolved": "0.65 eV"}, "hole barrier": {"bar": "missed, with an error in a change of substrate of 0.80 eV, against a bar of 0.40 and 1.71 for predicting no change", "least_change_taken_as_resolved": "0.8 eV"}}, "failed": {"a barrier's change between two metals on one substrate": "an error of 0.44 eV, against a bar of 0.40 and 0.38 for predicting no change", "work of separation": "an error in a change of 1.04 J/m², against a bar of 0.45 and 0.54 for predicting no change"}}, "known_limit": "Against measurements of liquid metals on crystals with a gap, this method's works of separation did worse than predicting no change. They are those of ideal, clean faces, and can be many times the measured ones, above all on diamond, SiC and nitrides. Our DFT code often warns that a k-mesh, which is shifted off Γ, lacks the crystal's symmetry. For 107 bulk crystals with that warning, the HSE06 gaps were within 0.1 eV of VASP's. Its effect on the slabs is untested.", "warnings": ["Nothing tests how far the two crystals would react in time, or whether this interface could be grown. Other faces, endings or oxygen contents can give very different values."], "caution": "Some of these results are doubtful; see the notes after them.", "substrate": {"formula": "CaSnF6", "space_group": "R-3", "lattice_lengths_A": [5.176, 5.176, 15.222], "face": "(01-12)", "cells_in_the_ending": 1, "outer_planes_before_relaxing": "F, F₂ at 1.2 Å, CaSn at 1.8 Å, F₂ at 2.4 Å (the cut goes through a plane of F₂, and leaves it partly filled, with F)", "on_the_relaxed_bare_face": "each element's outermost atom lies at a depth of 0.0 Å for F, 1.7 Å for Sn and 1.8 Å for Ca", "hse06_gap_eV": 7.97, "r2scan_rvv10_gap_without_spin_orbit_coupling_eV": 6.47, "spin_orbit_coupling_included": true, "bare_ionisation_energy_eV": 11.69, "bare_electron_affinity_eV": 3.72}, "film": {"formula": "WB2", "space_group": "P6_3/mmc", "lattice_lengths_A": [3.006, 3.006, 13.93], "face": "(0001)", "cells_in_the_ending": 1, "outer_planes_before_relaxing": "W, B at 1.6 Å, B at 2.2 Å", "on_the_relaxed_bare_face": "each element's outermost atom lies at a depth of 0.0 Å for W and 1.5 Å for B", "note": "The lattice lengths are the unstrained crystal's, and the bare levels the strained film's.", "bare_work_function_eV": 4.94}, "fit": "4 cells of WB₂(0001) on 1 of CaSnF₆(01-12), with [1-100] along [2-1-10], in 30.5 Å² and 88 atoms; the film is strained by −0.6% and −2.1% in the plane and +0.9% along its normal", "values": {"electron_barrier_eV": 0.74, "hole_barrier_eV": 7.23, "work_of_separation_J_per_m2": 1.72, "shortest_distance_across_A": 2.1, "interface_dipole_eV": 0.48}, "standard_errors": {}, "definitions": {"electron_barrier_eV": "The substrate's conduction edge less the Fermi level.", "hole_barrier_eV": "The Fermi level less the substrate's valence edge.", "work_of_separation_J_per_m2": "The energy to part the interface into two relaxed slabs, with the film still strained.", "shortest_distance_across_A": "The shortest distance between an atom of the substrate and one of the film.", "interface_dipole_eV": "How far joining raises the film's levels against the substrate's, from where a common vacuum level puts them."}, "search": ["the learned potential PET-MAD, with D3's dispersion, relaxed 32 placings of 2 pairs of endings, and has a work of separation of 2.39 J/m² for this one", "CaSnF₆ ends, before relaxing and in one cell of its face, in F, F₂ at 1.2 Å, CaSn at 1.8 Å, F₂ at 2.4 Å (the cut goes through a plane of F₂, and leaves it partly filled, with F)", "WB₂ ends, before relaxing and in one cell of its face, in W, B at 1.6 Å, B at 2.2 Å"], "other_endings": [], "bonding": "shortest distance across 2.10 Å (W–F, the film's atom first); contacts within 1.17 times their covalent radii and 0.7 Å of both atoms' shortest: W–F 16.4 per nm² at 2.10–2.34 Å, W–Sn 3.3 per nm² at 2.87 Å", "structure": {"cell_A": [[5.176, 0.0, 0.0], [0.0, 5.889, 0.0], [0.0, 0.0, 46.08]], "symbols": "F F F Ca Sn F F F F F F Ca Sn F F F F F F Ca Sn F F F F F F Ca Sn F F F F F F Ca Sn F F F B B W B B W B B W B B W B B W B B W B B W B B W B B W B B W B B W B B W B B W B B W B B W B B W", "substrate_atoms": 40, "positions_from_the_learned_potential_A": [[3.51, 5.85, 6.85], [1.76, 3.86, 7.97], [1.03, 0.7, 8.03], [0.06, 2.58, 8.65], [2.65, 5.56, 8.54], [4.18, 4.45, 9.16], [3.44, 1.38, 9.19], [1.89, 5.27, 10.35], [0.81, 2.3, 10.7], [4.38, 0.3, 11.89], [3.59, 3.02, 11.9], [2.59, 4.95, 12.48], [0.0, 2.01, 12.48], [1.6, 1.0, 13.07], [0.8, 3.71, 13.08], [4.38, 1.7, 14.27], [3.38, 4.59, 14.56], [1.79, 2.58, 15.75], [0.99, 5.29, 15.75], [0.0, 1.34, 16.34], [2.59, 4.28, 16.34], [4.18, 3.27, 16.93], [3.39, 0.1, 16.94], [1.79, 3.98, 18.13], [0.79, 0.97, 18.42], [4.38, 4.85, 19.61], [3.58, 1.68, 19.62], [2.59, 3.61, 20.21], [0.0, 0.67, 20.21], [1.46, 5.44, 21.06], [0.79, 2.39, 20.75], [4.36, 0.44, 21.99], [3.53, 3.55, 22.38], [1.8, 1.56, 23.03], [2.56, 4.88, 24.64], [0.73, 5.58, 23.46], [3.1, 2.72, 24.19], [4.52, 0.88, 24.73], [5.09, 3.81, 24.74], [1.55, 0.85, 25.6], [3.27, 3.78, 39.22], [1.55, 3.78, 39.23], [2.4, 5.25, 37.63], [1.53, 3.78, 36.03], [2.4, 5.25, 35.39], [1.54, 3.78, 33.83], [3.26, 3.78, 32.21], [2.39, 5.25, 32.2], [1.54, 3.78, 30.61], [2.4, 5.25, 29.02], [1.53, 3.79, 28.36], [2.43, 5.18, 26.83], [3.27, 0.83, 39.22], [1.55, 0.83, 39.23], [2.4, 2.31, 37.63], [1.53, 0.83, 36.03], [2.4, 2.3, 35.39], [1.54, 0.83, 33.83], [3.26, 0.83, 32.21], [2.39, 2.31, 32.2], [1.53, 0.83, 30.6], [2.4, 2.3, 29.03], [1.52, 0.81, 28.36], [2.41, 2.34, 26.89], [0.68, 5.25, 39.22], [4.13, 5.25, 39.23], [4.99, 0.83, 37.63], [4.12, 5.25, 36.03], [4.99, 0.83, 35.39], [4.12, 5.25, 33.83], [0.67, 5.25, 32.21], [4.98, 0.83, 32.2], [4.12, 5.25, 30.6], [4.99, 0.83, 29.01], [4.12, 5.25, 28.34], [4.95, 0.85, 26.83], [0.68, 2.31, 39.22], [4.13, 2.3, 39.23], [4.99, 3.78, 37.63], [4.12, 2.3, 36.03], [4.99, 3.78, 35.39], [4.12, 2.31, 33.83], [0.67, 2.3, 32.21], [4.98, 3.78, 32.2], [4.12, 2.3, 30.61], [5.0, 3.78, 29.03], [4.14, 2.31, 28.35], [5.0, 3.77, 26.86]], "relaxed_positions_A": [[3.51, 5.85, 6.85], [1.76, 3.86, 7.97], [1.03, 0.7, 8.03], [0.06, 2.58, 8.65], [2.65, 5.56, 8.54], [4.18, 4.45, 9.16], [3.44, 1.38, 9.19], [1.89, 5.27, 10.35], [0.81, 2.3, 10.7], [4.38, 0.3, 11.89], [3.59, 3.02, 11.9], [2.59, 4.95, 12.48], [0.0, 2.01, 12.48], [1.6, 1.0, 13.07], [0.8, 3.71, 13.08], [4.38, 1.7, 14.27], [3.38, 4.59, 14.56], [1.79, 2.58, 15.75], [0.99, 5.29, 15.75], [0.0, 1.34, 16.34], [2.59, 4.28, 16.34], [4.18, 3.27, 16.93], [3.39, 0.1, 16.94], [1.79, 3.98, 18.13], [0.79, 0.97, 18.42], [4.38, 4.85, 19.61], [3.58, 1.68, 19.62], [2.59, 3.61, 20.21], [0.0, 0.67, 20.21], [1.49, 5.48, 20.99], [0.8, 2.4, 20.65], [4.3, 0.37, 21.92], [3.68, 3.13, 22.26], [1.53, 1.83, 23.13], [2.57, 4.85, 23.74], [0.61, 5.72, 23.49], [3.01, 2.89, 24.18], [4.45, 0.89, 24.85], [5.05, 3.9, 24.71], [1.64, 0.65, 25.58], [3.25, 3.77, 39.33], [1.53, 3.77, 39.34], [2.39, 5.24, 37.74], [1.52, 3.77, 36.14], [2.39, 5.24, 35.5], [1.52, 3.77, 33.93], [3.24, 3.77, 32.31], [2.38, 5.24, 32.31], [1.52, 3.76, 30.71], [2.39, 5.24, 29.09], [1.51, 3.77, 28.46], [2.43, 5.17, 26.99], [3.25, 0.82, 39.33], [1.53, 0.82, 39.34], [2.39, 2.3, 37.74], [1.52, 0.82, 36.14], [2.39, 2.29, 35.5], [1.52, 0.82, 33.93], [3.24, 0.82, 32.31], [2.38, 2.29, 32.31], [1.52, 0.82, 30.69], [2.39, 2.29, 29.09], [1.5, 0.83, 28.45], [2.42, 2.37, 26.95], [0.66, 5.24, 39.33], [4.12, 5.24, 39.34], [4.97, 0.82, 37.74], [4.1, 5.24, 36.14], [4.97, 0.82, 35.5], [4.11, 5.24, 33.93], [0.65, 5.24, 32.31], [4.96, 0.82, 32.31], [4.11, 5.24, 30.71], [4.97, 0.83, 29.07], [4.12, 5.24, 28.46], [4.93, 0.83, 26.9], [0.66, 2.29, 39.33], [4.12, 2.29, 39.34], [4.97, 3.77, 37.74], [4.1, 2.29, 36.14], [4.97, 3.76, 35.5], [4.11, 2.29, 33.93], [0.65, 2.29, 32.31], [4.96, 3.77, 32.31], [4.1, 2.29, 30.7], [4.99, 3.77, 29.08], [4.12, 2.3, 28.44], [4.97, 3.78, 26.93]], "largest_force_eV_per_A": 0.075}, "notes_on_the_results": {"warnings": ["CaSnF₆'s bare levels, and so the dipole, are those of its partly filled plane, and may be far from a real surface's. So may the line-up, where the crystals hardly bond.", "The joined cell has rearranged, moving an atom of F in CaSnF₆ by 2.0 Å, and another search could end elsewhere.", "The crystals have begun to react or mix, and the values include that. These atoms have lost at least half of their shortest bonds to their own crystal, and are bonded to the other: 1 F of CaSnF₆ (from Sn to W)."]}, "run_times": ["structure search with the learned potential PET-MAD and D3 (88 atoms): 208 s on 16 vCPUs (AMD EPYC).", "r²SCAN+rVV10 potentials and edges of a bulk crystal in our DFT code (8 atoms): 6 s on 16 vCPUs (AMD EPYC).", "HSE06 band edges of a bulk crystal in our DFT code (8 atoms): 7 s on 16 vCPUs (AMD EPYC).", "r²SCAN+rVV10 relaxation of a slab in our DFT code, 3 runs (40 to 88 atoms): 49 to 488 s each on 16 vCPUs (Intel Xeon).", "r²SCAN+rVV10 single point of a slab in our DFT code, 3 runs (40 to 88 atoms): 47 to 194 s each on 16 vCPUs (Intel Xeon)."]}